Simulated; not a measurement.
{"material": "Fd-3m MgAl₂O₄(100) on I-42m Cu₂HgGeS₄(001)", "family": "junctions of semiconductors and insulators", "design": {"substrate": "Cu2HgGeS4", "film": "MgAl2O4", "fit": 1}, "method": "One abrupt interface between two stoichiometric slabs in vacuum, at 0 K, with the film strained to the substrate. Indices are on the axes of each space group's standard setting. Each crystal was relaxed beforehand in r²SCAN+rVV10 in VASP. The learned potential PET-MAD ranked its faces and endings, and with D3 chose the arrangement, and but for magnetic metals and some other magnets set the film's thinning and inner displacements and each slab's far face, which DFT holds as they are. r²SCAN+rVV10 in our DFT code (PAW, 480 eV, dipole correction) relaxed up to 6 Å on each side of the interface, and the same atoms of each slab alone, for up to three pairs of endings. The values are those of the pair with the highest work of separation less the cost of its two cuts, which is the potential's less what the bare slabs gain in DFT. That pair's bare film is then compared, by its shape, with a table, made once beforehand, of the substrates that this library's calculations relaxed for the same cut of its face. Here the most like of them lies clearly above the lowest in a cell that tiles this one, of those with no more paired anions. So the film is also started from that lowest slab, strained to fit, and relaxed and run in the same way as the search's. It ends 0.77 J/m² lower, so the work of separation, the film's bare levels and the dipole are that film's. The field that carries the film's band edges to the interface in the joined cell is still fitted with the search's own film. Band edges are those of the unstrained bulk crystals in HSE06, plus any spin–orbit shift, lined up by the atoms' potentials in each slab's middle, and followed to the interface along any field there. The spin–orbit shifts of Cu₂HgGeS₄ are HSE06's own, on that build. They're how far the whole zone's edges move, against the mean potential, when the coupling is turned on.", "check_against_measurements": {"summary": "The valence offsets were compared with published measurements on 103 pairs, whatever face was measured, and the conduction offsets on 40, many of them derived from measured gaps. They were 0.91 and 0.93 eV off (root mean square). Half of the valence offsets were within 0.38 eV, but 19 missed by over 1 eV, and the worst by 3.9 eV. Sorted afterwards, those with a face that is said to be made neutral by a partly filled plane, or with a warning of a field, did no better than predicting no change, and those with a gap of over 6 eV were about 1.2 eV off. The work and the dipole are unchecked. About a fifth of the library was added after this comparison: most of its magnets, ordered alloys and semimetals, every crystal of over 24 atoms, and those with Pr, Nd or a noble gas.", "properties": {"valence offset": {"bar": "missed, with a mean error in a change of 0.92 eV, against a bar of 0.35 and 1.76 for predicting no change", "least_change_taken_as_resolved": "0.95 eV"}, "conduction offset": {"bar": "missed, with a mean error in a change of 0.70 eV, against a bar of 0.35 and 1.42 for predicting no change", "least_change_taken_as_resolved": "0.95 eV"}}}, "known_limit": "Our DFT code often warns that a k-mesh, which is shifted off Γ, lacks the crystal's symmetry. For 107 bulk crystals with that warning, the HSE06 gaps were within 0.1 eV of VASP's. Its effect on the slabs is untested.", "warnings": ["Nothing tests how far the two crystals would react in time, or whether this interface could be grown. Other faces, endings or oxygen contents can give very different values."], "caution": "Some of these results are doubtful; see the notes after them.", "substrate": {"formula": "Cu2HgGeS4", "space_group": "I-42m", "lattice_lengths_A": [5.491, 5.491, 10.44], "face": "(001)", "cells_in_the_ending": 1, "outer_planes_before_relaxing": "Cu, S₂ at 1.2 Å, HgGe at 2.6 Å (the cut goes through a plane of Cu₂, and leaves it partly filled, with Cu)", "on_the_relaxed_bare_face": "each element's outermost atom lies at a depth of 0.0 Å for Cu, 0.1 Å for S, 1.5 Å for Hg and 1.6 Å for Ge", "hse06_gap_eV": 1.1, "r2scan_rvv10_gap_without_spin_orbit_coupling_eV": 0.31, "spin_orbit_coupling_included": true, "bare_ionisation_energy_eV": 5.51, "bare_electron_affinity_eV": 4.41}, "film": {"formula": "MgAl2O4", "space_group": "Fd-3m", "lattice_lengths_A": [8.062, 8.062, 8.062], "face": "(100)", "cells_in_the_ending": 1, "outer_planes_before_relaxing": "AlO₂, Mg at 1.1 Å, Al₂O₄ at 2.1 Å (the cut goes through a plane of Al₂O₄, and leaves it partly filled, with AlO₂)", "on_the_relaxed_bare_face": "each element's outermost atom lies at a depth of 0.0 Å for O, 1.0 Å for Al and 1.2 Å for Mg", "note": "The lattice lengths are the unstrained crystal's, and the bare levels the strained film's.", "hse06_gap_eV": 7.27, "r2scan_rvv10_gap_without_spin_orbit_coupling_eV": 6.22, "spin_orbit_coupling_included": false, "bare_ionisation_energy_eV": 9.18, "bare_electron_affinity_eV": 1.91}, "fit": "1 cell of MgAl₂O₄(100) on 1 of Cu₂HgGeS₄(001), with [011] along [100], in 30.2 Å² and 103 atoms; the film is strained by −3.7% and −3.7% in the plane and +3.9% along its normal", "values": {"valence_offset_eV": null, "conduction_offset_eV": null, "work_of_separation_J_per_m2": null, "shortest_distance_across_A": null, "interface_dipole_eV": null, "alignment": null}, "standard_errors": {}, "definitions": {"valence_offset_eV": "The film's valence edge less the substrate's.", "conduction_offset_eV": "The film's conduction edge less the substrate's.", "work_of_separation_J_per_m2": "The energy to part the interface into two relaxed slabs, with the film still strained.", "shortest_distance_across_A": "The shortest distance between an atom of the substrate and one of the film.", "interface_dipole_eV": "How far joining raises the film's levels against the substrate's, from where a common vacuum level puts them."}, "search": ["Cu₂HgGeS₄ ends, before relaxing and in one cell of its face, in Cu, S₂ at 1.2 Å, HgGe at 2.6 Å (the cut goes through a plane of Cu₂, and leaves it partly filled, with Cu)", "MgAl₂O₄ ends, before relaxing and in one cell of its face, in AlO₂, Mg at 1.1 Å, Al₂O₄ at 2.1 Å (the cut goes through a plane of Al₂O₄, and leaves it partly filled, with AlO₂)"], "other_endings": [], "bonding": null, "structure": {"cell_A": [[5.491, 0.0, 0.0], [0.0, 5.491, 0.0], [0.0, 0.0, 57.6]], "symbols": "Cu S S Hg Ge S S Cu Cu S S Hg Ge S S Cu Cu S S Hg Ge S S Cu Cu S S Hg Ge S S Cu Cu S S Hg Ge S S Cu O Al O Mg O O Al Al O O Mg O O Al Al O O Mg O O Al Al O O Mg O O Al Al O O Mg O O Al Al O O Mg O O Al Al O O Mg O O Al Al O O Mg O O Al Al O O Mg O Al O", "substrate_atoms": 40, "positions_from_the_learned_potential_A": [[0.0, 2.76, 6.62], [3.84, 1.44, 6.75], [1.67, 4.07, 6.75], [5.49, 5.49, 8.09], [2.75, 2.75, 8.22], [1.49, 1.5, 9.61], [4.0, 3.99, 9.61], [2.75, 5.49, 10.79], [0.0, 2.74, 10.8], [1.24, 4.26, 11.99], [4.26, 1.24, 11.99], [2.75, 2.75, 13.4], [0.0, 0.0, 13.4], [4.26, 4.26, 14.82], [1.24, 1.24, 14.82], [0.0, 2.75, 16.01], [2.75, 0.0, 16.01], [3.98, 1.51, 17.21], [1.51, 3.98, 17.21], [0.0, 0.0, 18.62], [2.75, 2.75, 18.62], [1.51, 1.51, 20.04], [3.98, 3.98, 20.04], [2.75, 0.0, 21.23], [0.0, 2.75, 21.23], [1.24, 4.26, 22.43], [4.26, 1.24, 22.43], [2.75, 2.75, 23.84], [0.0, 0.0, 23.84], [4.26, 4.26, 25.26], [1.24, 1.24, 25.26], [0.03, 2.77, 26.5], [2.72, 5.46, 26.51], [3.91, 1.58, 27.7], [1.71, 3.77, 27.67], [0.13, 5.43, 28.27], [2.98, 2.46, 29.62], [1.04, 1.53, 30.25], [3.93, 4.41, 30.29], [0.4, 3.6, 30.66], [2.36, 3.54, 50.98], [1.06, 4.27, 50.31], [5.0, 4.96, 50.37], [3.75, 3.44, 49.72], [1.04, 1.64, 48.68], [1.21, 4.69, 48.56], [5.15, 0.43, 48.64], [2.42, 0.56, 48.26], [3.77, 4.72, 48.2], [3.8, 1.75, 48.53], [1.12, 3.12, 47.43], [2.59, 0.59, 46.45], [5.1, 0.54, 46.53], [3.89, 1.91, 46.32], [3.87, 4.65, 46.35], [5.14, 3.27, 46.2], [2.6, 3.27, 46.19], [1.07, 0.52, 45.3], [3.87, 4.53, 44.41], [3.87, 2.01, 44.41], [2.5, 3.27, 44.25], [5.24, 3.27, 44.25], [1.13, 2.01, 44.1], [1.12, 4.53, 44.1], [3.87, 0.52, 43.2], [5.35, 3.27, 42.31], [2.39, 3.28, 42.31], [1.12, 4.65, 42.16], [1.12, 1.9, 42.16], [2.39, 0.53, 42.0], [5.35, 0.52, 42.0], [3.87, 3.27, 41.11], [1.12, 1.79, 40.22], [1.13, 4.75, 40.22], [5.24, 0.52, 40.06], [2.5, 0.52, 40.06], [3.87, 4.75, 39.91], [3.87, 1.79, 39.91], [1.12, 3.27, 39.01], [2.61, 0.52, 38.12], [5.13, 0.53, 38.12], [3.87, 1.9, 37.97], [3.87, 4.65, 37.97], [5.13, 3.28, 37.81], [2.61, 3.27, 37.81], [1.12, 0.47, 36.93], [3.87, 4.54, 36.02], [3.88, 1.99, 36.03], [2.51, 3.27, 35.88], [5.23, 3.28, 35.88], [1.12, 2.0, 35.79], [1.13, 4.51, 35.69], [3.91, 0.52, 34.77], [5.34, 3.19, 33.86], [2.41, 3.2, 33.99], [1.11, 4.58, 33.69], [1.11, 1.83, 33.97], [2.43, 0.62, 33.48], [5.46, 0.49, 33.67], [3.8, 3.07, 32.61], [1.56, 4.4, 31.94], [2.5, 0.36, 31.64], [3.65, 1.67, 31.23]], "relaxed_positions_A": [[0.0, 2.76, 6.62], [3.84, 1.44, 6.75], [1.67, 4.07, 6.75], [5.49, 5.49, 8.09], [2.75, 2.75, 8.22], [1.49, 1.5, 9.61], [4.0, 3.99, 9.61], [2.75, 5.49, 10.79], [0.0, 2.74, 10.8], [1.24, 4.26, 11.99], [4.26, 1.24, 11.99], [2.75, 2.75, 13.4], [0.0, 0.0, 13.4], [4.26, 4.26, 14.82], [1.24, 1.24, 14.82], [0.0, 2.75, 16.01], [2.75, 0.0, 16.01], [3.98, 1.51, 17.21], [1.51, 3.98, 17.21], [0.0, 0.0, 18.62], [2.75, 2.75, 18.62], [1.51, 1.51, 20.04], [3.98, 3.98, 20.04], [2.75, 0.0, 21.23], [0.0, 2.75, 21.23], [1.24, 4.26, 22.43], [4.26, 1.24, 22.43], [2.75, 2.75, 23.84], [0.0, 0.0, 23.84], [4.26, 4.26, 25.26], [1.24, 1.24, 25.26], [0.03, 2.77, 26.5], [2.72, 5.46, 26.5], [3.92, 1.57, 27.7], [1.72, 3.76, 27.66], [0.14, 5.42, 28.25], [2.98, 2.46, 29.62], [1.01, 1.53, 30.26], [3.92, 4.41, 30.29], [0.4, 3.64, 30.64], [2.37, 3.54, 51.0], [1.07, 4.27, 50.34], [5.01, 4.96, 50.39], [3.76, 3.44, 49.74], [1.04, 1.65, 48.7], [1.21, 4.7, 48.59], [5.15, 0.43, 48.67], [2.43, 0.56, 48.29], [3.77, 4.72, 48.23], [3.81, 1.75, 48.55], [1.13, 3.12, 47.45], [2.6, 0.59, 46.47], [5.1, 0.54, 46.56], [3.9, 1.91, 46.35], [3.87, 4.65, 46.37], [5.15, 3.27, 46.22], [2.61, 3.27, 46.21], [1.07, 0.52, 45.32], [3.87, 4.53, 44.43], [3.88, 2.01, 44.43], [2.5, 3.27, 44.28], [5.25, 3.27, 44.28], [1.13, 2.01, 44.12], [1.13, 4.53, 44.12], [3.88, 0.53, 43.23], [5.36, 3.27, 42.34], [2.39, 3.28, 42.34], [1.13, 4.65, 42.18], [1.13, 1.9, 42.18], [2.39, 0.53, 42.03], [5.36, 0.52, 42.03], [3.88, 3.27, 41.14], [1.13, 1.79, 40.24], [1.13, 4.75, 40.24], [5.25, 0.53, 40.09], [2.5, 0.52, 40.09], [3.88, 4.75, 39.93], [3.87, 1.79, 39.93], [1.13, 3.27, 39.04], [2.61, 0.52, 38.15], [5.14, 0.53, 38.15], [3.88, 1.9, 37.99], [3.88, 4.65, 37.99], [5.14, 3.28, 37.84], [2.61, 3.27, 37.84], [1.13, 0.47, 36.95], [3.88, 4.54, 36.04], [3.88, 1.99, 36.05], [2.52, 3.27, 35.9], [5.24, 3.28, 35.89], [1.13, 2.0, 35.8], [1.14, 4.51, 35.71], [3.91, 0.52, 34.78], [5.34, 3.19, 33.88], [2.42, 3.2, 34.0], [1.12, 4.58, 33.69], [1.11, 1.82, 33.98], [2.44, 0.61, 33.49], [5.46, 0.49, 33.68], [3.81, 3.06, 32.62], [1.55, 4.4, 31.94], [2.5, 0.36, 31.64], [3.63, 1.68, 31.24]], "largest_force_eV_per_A": 0.057}, "notes_on_the_results": {"warnings": ["Cu₂HgGeS₄'s bare levels, and so the dipole, are those of its partly filled plane, and may be far from a real surface's. So may the line-up, where the crystals hardly bond.", "MgAl₂O₄'s bare levels, and so the dipole, are those of its partly filled plane, and may be far from a real surface's. So may the line-up, where the crystals hardly bond.", "The joined cell has rearranged, moving an atom of Cu in Cu₂HgGeS₄ by 1.4 Å, and another search could end elsewhere.", "Alone, the slab of MgAl₂O₄ has rearranged, moving an atom of O by 2.7 Å. Its bare levels are that slab's, and the work is measured against it.", "The joined cell is the search's own, and wasn't started again from the lower bare film, so it may not be the lowest. A lower one would have a higher work, and could have another line-up and dipole.", "The comparison with measurements had each search's own bare slabs and joined cell, so it doesn't test a work that is found this way.", "The comparison with measurements had no search of the whole zone, and took every spin–orbit shift from r²SCAN, so it doesn't test how the edges of Cu₂HgGeS₄ are found here."], "why_null": "Values of valence_offset_eV, conduction_offset_eV, work_of_separation_J_per_m2, shortest_distance_across_A, interface_dipole_eV, alignment and bonding that aren't known to be sound are left out."}, "run_times": ["structure search with the learned potential PET-MAD and D3 (103 atoms): 247 s on 16 vCPUs (Intel Xeon).", "r²SCAN+rVV10 potentials and edges of a bulk crystal in our DFT code, 2 runs (8 to 14 atoms): 4 to 6 s each on 16 vCPUs (AMD EPYC).", "HSE06 band edges of a bulk crystal in our DFT code, 2 runs (8 to 14 atoms): 11 to 14 s each on 16 vCPUs (AMD EPYC, Intel Xeon).", "r²SCAN+rVV10 relaxation of a slab in our DFT code, 3 runs (40 to 103 atoms): 97 to 305 s each on 16 vCPUs (Intel Xeon).", "r²SCAN+rVV10 single point of a slab in our DFT code, 3 runs (40 to 103 atoms): 22 to 216 s each on 16 vCPUs (Intel Xeon).", "r²SCAN+rVV10 relaxation of the film that starts from the table's slab in our DFT code (63 atoms): 68 s on 16 vCPUs (Intel Xeon).", "r²SCAN+rVV10 single point of the film that starts from the table's slab in our DFT code (63 atoms): 42 s on 16 vCPUs (Intel Xeon).", "HSE06 band edges of Cu₂HgGeS₄, at listed points and over the zone, in our DFT code (8 atoms): 17 s on 16 vCPUs (AMD EPYC).", "HSE06 band edges of Cu₂HgGeS₄ over the zone, without and with spin–orbit coupling, each started from r²SCAN, in our DFT code (8 atoms): 95 s on 16 vCPUs (Intel Xeon).", "HSE06 band edges of MgAl₂O₄, at listed points and over the zone, in our DFT code (14 atoms): 17 s on 16 vCPUs (AMD EPYC)."]}